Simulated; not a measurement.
{"formula": "EuCuCmTe3", "space_group": "Cmcm", "property": "magnetic ground state among collinear orders", "method": {"name": "r²SCAN+rVV10", "program": "dft", "known_error": "On compounds of Ce, Yb and the actinides in our tests, it told rightly whether a magnet has a net moment or is an antiferromagnet in 29 of 41, and gave moments to 30 of 43 that have no magnetic order."}, "notes": ["The moments are spins alone, and a site's is that within a sphere whose radius is about 0.4 of its atom's shortest bond.", "A label such as Te2 counts that element's sites, in the structure's order.", "The values with spin–orbit coupling rest on a further run, with no atom moved and the spins started along c. All the others leave it out.", "Nearly all the compounds of Cm from which the hull is built are copies of like elements' compounds, so a missing competing phase is likelier than usual.", "r²SCAN can make the volume of a compound of divalent Eu 5% too small.", "r²SCAN puts europium's filled 4f states too high, so the real gap may be much wider than r²SCAN's.", "With spin–orbit coupling a gap in r²SCAN+rVV10 is usually too narrow, so it needn't be nearer the real one than the gap without."], "caution": "Some of these results are doubtful; see the notes after them.", "values": {"magnetic_order": "ferrimagnetic", "kind_of_order_is_decided_in_this_method": false, "net_moment_μB_per_formula_unit": 7.0, "magnetisation_T": 0.46, "site_moments_μB": {"Eu": 6.92, "Cm": [6.82, -6.82], "Te2": [0.0, -0.03]}, "with_spin_orbit": {"sizes_of_spin_moments_μB": {"Eu": 6.87, "Cm": 6.65}, "net_spin_moment_μB_per_formula_unit": 6.96}, "without_it_on_the_same_k_points": {"sizes_of_spin_moments_μB": {"Eu": 6.91, "Cm": 6.81}, "net_spin_moment_μB_per_formula_unit": 7.0}, "list_of_orders": [{"order": "the ground state's order (spins opposed in none of the Cm–Cm pairs at 4.32 Å, all at 5.71 Å, none at 7.45 Å, none of the Eu–Eu pairs at 6.11 Å and half of the Cm–Eu pairs at 4.52 Å)", "energy_meV_per_magnetic_atom": -0.6}, {"order": "spins opposed in none of the Cm–Cm pairs at 4.32 Å, all at 5.71 Å, none at 7.45 Å, all of the Eu–Eu pairs at 6.11 Å and half of the Cm–Eu pairs at 4.52 Å", "energy_meV_per_magnetic_atom": -0.4}, {"order": "spins opposed in none of the Cm–Cm pairs at 4.32 Å, none at 5.71 Å, all at 7.45 Å, all of the Eu–Eu pairs at 6.11 Å and none of the Cm–Eu pairs at 4.52 Å", "energy_meV_per_magnetic_atom": -0.4}, {"order": "parallel spins", "energy_meV_per_magnetic_atom": 0}, {"order": "Cm opposed to Eu (spins opposed in none of the Cm–Cm pairs at 4.32 Å, none at 5.71 Å, none at 7.45 Å, none of the Eu–Eu pairs at 6.11 Å and all of the Cm–Eu pairs at 4.52 Å)", "energy_meV_per_magnetic_atom": 0.2}, {"order": "spins opposed in all of the Cm–Cm pairs at 4.32 Å, none at 5.71 Å, half at 7.45 Å, half of the Eu–Eu pairs at 6.11 Å and none of the Cm–Eu pairs at 4.52 Å", "energy_meV_per_magnetic_atom": 0.3}]}, "structure": {"cell": {"a": 4.322, "b": 14.263, "c": 11.422}, "sites": [["Eu", "4c", 0, 0.2454, 0.25], ["Cu", "4c", 0, 0.5287, 0.25], ["Cm", "4a", 0, 0, 0], ["Te", "4c", 0, 0.9185, 0.25], ["Te", "8f", 0, 0.3551, 0.5712]], "relaxed_in": "r²SCAN+rVV10", "starting_structure": "a guess, made by putting other elements into another crystal's structure, with its cell estimated from like compounds, by learned potentials and a fit to DFT's volumes"}, "ground_state": {"method": "r²SCAN+rVV10", "program": "dft", "energy_above_hull_meV_per_atom": 0}, "notes_on_the_results": {"notes": ["By their coarse meshes of k-points, the list's energies can be several meV off.", "The lowest orders that were compared lie within 1 meV per magnetic atom of each other, so in this method the crystal would order only below about 10 K, if at all, unless other pairs of spins couple more strongly.", "The magnetic order is undecided, since the lowest states are too close to rank with confidence. One of them has opposed spins and no net moment, and the values are for another. Cm spins are parallel out to 4.32 Å, and opposed in all of the Cm–Cm pairs at 5.71 Å and in all at 7.16 Å.", "This is the lowest state found from 11 collinear starts. The list's distances and energies, per Eu or Cm atom, are from rougher runs with fewer k-points, on the structure relaxed from parallel spins. With the full k-points, and relaxed only where that promised a gain, this state lies 0.5 meV per Eu or Cm atom below parallel spins. Relaxing this order promised next to no gain, so its structure is the one to which the parallel start relaxed. The gap depends on the order: in r²SCAN+rVV10 and on the same k-points, another state, with opposed spins and no net moment, has a gap that is 0.05 eV wider. The list leaves out further states, from −0.2 up."]}}